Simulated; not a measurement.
{"property": "how strain changes a point defect's energies", "host": "wurtzite ZnO", "formula": "ZnO", "defect": "S on a site of O paired with an interstitial Zn", "symbol": "S_O–Zn_i", "method": "Plane-wave PAW DFT, in a supercell of 140 sites with one k-point away from Γ, Gaussian smearing of 0.01 eV and no symmetry, at 0 K and without vibrations, dispersion or spin–orbit coupling. Each charge starts from its own lowest site, structure and spin, which a search of many sites, rebonded shapes and random moves had found in r²SCAN and HSE06, without strain and with an older build. HSE06 relaxed the atoms to 0.005 eV/Å without strain, and to 0.01 at each strain of the series. DD-r²SCAN and r²SCAN each moved the atoms again, without strain. Each method has its own lattice and elastic constants, and its cutoff's middle is 510 eV in HSE06, 570 eV in DD-r²SCAN and 570 eV in r²SCAN. DD-r²SCAN is a dielectric-dependent global hybrid on r²SCAN, whose 23.1% of exact exchange is the inverse of r²SCAN's optical permittivity. Each relaxed cell was searched for lower electronic states. A strained one starts from the unstrained structure and magnetic order, so another form may come lower under strain. Dipoles come from the stress less the perfect supercell's, averaged over the defect's own symmetry. Charged formation energies have Kumagai and Oba's correction, with r²SCAN's static permittivity and its slope in the strain. Their dipoles take the band edge's own slope, in place of the program's estimated offset.", "known_error": "Against measurements, and as a share of their mean size, HSE06 missed the volumes of 12 dopants in Si, Ge, GaAs and diamond by 20% on average, the pressure shifts of 16 levels in Si, Ge, GaAs and InP by 19%, and the traceless dipoles of 6 defects in Si and diamond by 26%, with every clear sign right. Most of those levels' shifts are largely the band's own. No other host was checked, and so no oxide or nitride.", "definitions": "Strain and stress are positive in tension. The conventional cell's a lies along x and its b in the plane of x and y, and tensors are listed as xx, yy, zz, yz, xz and xy. The elastic dipole is minus the formation energy's slope in the strain, with the atoms' chemical potentials fixed. The relaxation volume is that energy's slope in the pressure, where 1 Å³ is 6.24 meV/GPa. It's the crystal's change of volume at a fixed number of sites. An atom's listed neighbours are only its nearest, and may leave out bonds that are over about a tenth longer. A charged defect's values depend on where its electrons go, and have the Fermi level tied to the valence band's top unless they name the conduction band. Where a strain splits either edge, dipoles and slopes take its mean, while the series takes the highest valence state and the lowest conduction one. Under biaxial strain the crystal is a film on the named plane with a free face, and under uniaxial stress a bar along the named direction with free sides, both by linear elasticity. Slopes are for the printed orientation under each equivalent plane or direction. The series takes at each sign the one that lowers the energy most, as if the defect could turn. The values hold only for the printed form and its copies under the host's symmetry. Any form on an unlike site or along an unlike bond (basal instead of along c, or the reverse) wasn't strained, though it can lie close in energy and have slopes of the other sign.", "notes": [], "host_crystal": {"space_group": "P6_3mc", "a_b_c_Å": {"HSE06": [3.249, 3.249, 5.221], "DD-r²SCAN": [3.226, 3.226, 5.176], "r²SCAN": [3.236, 3.236, 5.211]}, "volume_per_atom_Å3": {"HSE06": 11.94, "DD-r²SCAN": 11.66, "r²SCAN": 11.81}, "bulk_modulus_GPa": {"HSE06": 145, "DD-r²SCAN": 158, "r²SCAN": 150}, "elastic_constants_in_HSE06_GPa": {"C11": 213, "C12": 121, "C13": 105, "C33": 219, "C44": 43, "C66": 46}, "band_gap_eV": {"HSE06": 2.52, "DD-r²SCAN": 3.41, "r²SCAN": 1.26}, "gap_under_pressure_meV_per_GPa": {"HSE06": 16.1, "DD-r²SCAN": 15.4, "r²SCAN": 10.3}, "dipole_to_add_per_unit_charge_for_the_conduction_band_in_HSE06_eV": [1.6, 1.6, 3.6, 0.0, 0.0, 0.0]}, "states": [{"charge": 2, "net_spin_μB": 0, "structure_in_HSE06": {"point_group_within_0.1_Å": "m", "in_words": "One S has 5 Zn at 2.29 to 2.41 Å, and lies on a site of O, which in the perfect crystal has 4 neighbours at a mean 1.98 Å. One Zn lies between the sites, with 3 O at 2.00 to 2.03 Å, 1 S at 2.41 Å and 6 Zn at 2.48 to 2.69 Å. The host's other largest moves are Zn by 0.45 Å, Zn by 0.45 Å and Zn by 0.31 Å.", "nearest_atoms_Å": ["S -0.76 0.44 -0.82", "Zn 0.76 -0.44 0.82", "O 2.33 -1.35 1.68", "O 0.86 1.34 1.78", "O -0.73 -1.42 1.77", "Zn -2.65 1.53 -0.12", "Zn -0.80 0.47 -3.14", "Zn 1.08 1.76 -0.28", "Zn -0.98 -1.82 -0.29", "Zn 2.61 -1.51 -0.43", "Zn -0.96 0.55 2.51", "Zn 2.58 0.53 2.54", "Zn 0.83 -2.52 2.53"]}, "Bader_charges_and_volumes_in_HSE06": "S -0.99 e and 21.9 Å³; Zn +1.20 e and 8.5 Å³; the perfect host's O -1.31 e and 13.4 Å³; the perfect host's Zn +1.31 e and 10.4 Å³", "elastic_dipole_eV": {"HSE06": [25.1, 25.0, 22.8, 0.4, -0.6, -0.1], "DD-r²SCAN": [26.4, 25.8, 23.9, 0.3, -0.5, -0.5], "r²SCAN": [25.9, 25.7, 24.2, 0.3, -0.6, -0.2]}, "relaxation_volume_Å3": {"HSE06": 26.8, "DD-r²SCAN": 25.7, "r²SCAN": 26.9}, "relaxation_volume_with_the_Fermi_level_at_the_conduction_band_Å3": {"HSE06": 32.0, "DD-r²SCAN": 30.6, "r²SCAN": 30.2}, "slopes_of_the_formation_energy": {"meV_per_%_of_biaxial_strain": {"(0 0 1)": {"HSE06": -283, "DD-r²SCAN": -277, "r²SCAN": -270}}, "meV_per_%_of_strain_under_uniaxial_stress": {"[1 0 0], [0 1 0]": {"HSE06": -81, "DD-r²SCAN": -80, "r²SCAN": -73}, "[1 1 0]": {"HSE06": -78, "DD-r²SCAN": -67, "r²SCAN": -68}}}}], "agreement_of_the_methods": "Each of the defect's volumes and slopes has 3 methods. Of the 5 that aren't close to zero, they agree on every sign, and their range is a median 5% of the largest size.", "series_in_HSE06": {"hydrostatic_pressure": {"volume_change_%": [-1.5, 0.0, 1.5], "pressure_GPa": [2.25, 0.0, -2.1], "band_gap_eV": [2.559, 2.524, 2.489], "charge_+2": {"change_in_formation_energy_meV": [364, 0, -357], "the_same_at_the_conduction_band_meV": [434, 0, -427], "mean_distance_from_S_to_its_5_nearest_Zn_Å": [2.328, 2.338, 2.348], "mean_distance_from_Zn_to_its_3_nearest_O_Å": [2.022, 2.018, 2.015]}}, "biaxial_strain_on_(0 0 1)": {"strain_%": [-2.0, -1.0, 0.0, 1.0, 2.0], "stress_GPa": [-4.88, -2.39, 0.0, 2.27, 4.43], "volume_change_per_unit_strain": 1.04, "band_gap_eV": [2.508, 2.519, 2.524, 2.523, 2.516], "rise_of_the_valence_top_beyond_its_mean_slope_meV": [2, 1, 0, 1, 3], "charge_+2": {"change_in_formation_energy_meV": [564, 282, 0, -283, -565], "the_same_at_the_conduction_band_meV": [532, 272, 0, -285, -581], "mean_distance_from_S_to_its_5_nearest_Zn_Å": [2.327, 2.332, 2.338, 2.345, 2.352], "mean_distance_from_Zn_to_its_3_nearest_O_Å": [2.003, 2.011, 2.018, 2.025, 2.033]}}, "uniaxial_stress_along_[1 0 0]_unless_another_is_named": {"strain_%": [-1.0, 0.0, 1.0], "stress_GPa": [-1.33, 0.0, 1.3], "volume_change_per_unit_strain": 0.29, "band_gap_eV": [2.506, 2.524, 2.507], "rise_of_the_valence_top_beyond_its_mean_slope_meV": [17, 0, 16], "charge_+2": {"direction": ["[1 1 0]", null, "[1 0 0]"], "change_in_formation_energy_meV": [110, 0, -51], "the_same_at_the_conduction_band_meV": [74, 0, -85], "mean_distance_from_S_to_its_5_nearest_Zn_Å": [2.338, 2.338, 2.341], "mean_distance_from_Zn_to_its_3_nearest_O_Å": [2.022, 2.018, 2.023]}}}, "run_times": ["HSE06 relaxation and search for lower states of the perfect supercell, in the DFT code (140 atoms): 24 s on one H200.", "HSE06 relaxation and search for lower states, in the DFT code (141 atoms): 27 s on one H100.", "HSE06 relaxations and searches for lower states under strain of the perfect supercell, in the DFT code (140 atoms): 40 s on one H100.", "HSE06 relaxations and searches for lower states under strain of the perfect supercell, in the DFT code, 3 runs (140 atoms): 40 to 72 s each on one H200.", "HSE06 relaxations and searches for lower states under strain, in the DFT code (141 atoms): 192 s on one H100.", "DD-r²SCAN relaxation and search for lower states of the perfect supercell, in the DFT code (140 atoms): 31 s on one H200.", "DD-r²SCAN relaxation and search for lower states, in the DFT code (141 atoms): 35 s on one H100.", "r²SCAN relaxation and search for lower states of the perfect supercell, in the DFT code (140 atoms): 112 s on 8 vCPUs (AMD EPYC).", "r²SCAN relaxation and search for lower states, in the DFT code (141 atoms): 137 s on 8 vCPUs (AMD EPYC 9755)."]}